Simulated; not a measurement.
{"formula": "GaAl2B28", "space_group": "P1", "property": "band gap", "method": {"name": "HSE06, without phonons or spin–orbit coupling, but for the values that name the coupling", "program": "dft"}, "notes": ["Whether the gap is direct is left open, since the calculated cell is nearly 2 copies of a smaller one, whose bands it folds together.", "The change that spin–orbit coupling makes to the gap is from HSE06 made self-consistent with it."], "caution": "Some of these results are doubtful; see the notes after them.", "structure": {"cell": {"a": 7.162, "b": 7.196, "c": 10.964, "alpha": 102.6, "beta": 101.35, "gamma": 111.44}, "sites": [["Ga", "1a", 0.0059, -0.001, 0.0062], ["Ga", "1a", 0.2297, 0.5382, 0.2877], ["Al", "1a", 0.5668, 0.1898, 0.6179], ["Al", "1a", 0.5873, 0.4721, 0.8845], ["Al", "1a", 0.6151, 0.759, 0.1435], ["Al", "1a", 0.9464, 0.5277, 0.5786], ["B", "1a", 0.1972, 0.2559, 0.4279], ["B", "1a", 0.1974, 0.1013, 0.2709], ["B", "1a", 0.1995, 0.5999, 0.7728], ["B", "1a", 0.2004, 0.7574, 0.9294], ["B", "1a", 0.22, 0.1136, 0.5456], ["B", "1a", 0.2205, 0.3599, 0.7962], ["B", "1a", 0.2206, 0.6092, 0.0444], ["B", "1a", 0.2266, 0.8715, 0.2967], ["B", "1a", 0.2347, 0.3689, 0.9634], ["B", "1a", 0.2417, 0.8774, 0.4646], ["B", "1a", 0.3542, 0.6099, 0.9248], ["B", "1a", 0.3596, 0.1178, 0.4218], ["B", "1a", 0.3669, 0.2776, 0.7059], ["B", "1a", 0.3671, 0.6772, 0.6749], ["B", "1a", 0.3696, 0.5223, 0.5206], ["B", "1a", 0.3723, 0.0192, 0.0216], ["B", "1a", 0.3733, 0.1798, 0.18], ["B", "1a", 0.3644, 0.7788, 0.2046], ["B", "1a", 0.4035, 0.2853, 0.0477], ["B", "1a", 0.4084, 0.7918, 0.5477], ["B", "1a", 0.5108, 0.5173, 0.6746], ["B", "1a", 0.5101, 0.0197, 0.177], ["B", "1a", 0.5598, 0.1886, 0.9656], ["B", "1a", 0.5617, 0.4383, 0.2156], ["B", "1a", 0.5636, 0.9407, 0.7173], ["B", "1a", 0.569, 0.6971, 0.4687], ["B", "1a", 0.566, 0.1759, 0.8052], ["B", "1a", 0.568, 0.6727, 0.3079], ["B", "1a", 0.6288, 0.787, 0.957], ["B", "1a", 0.6283, 0.5261, 0.5471], ["B", "1a", 0.6353, 0.2893, 0.4571], ["B", "1a", 0.6298, 0.7715, 0.7957], ["B", "1a", 0.6319, 0.0237, 0.048], ["B", "1a", 0.6365, 0.2725, 0.2978], ["B", "1a", 0.6855, 0.4436, 0.0899], ["B", "1a", 0.6905, 0.9509, 0.5876], ["B", "1a", 0.7905, 0.1737, 0.2165], ["B", "1a", 0.7931, 0.6827, 0.7161], ["B", "1a", 0.8269, 0.191, 0.5539], ["B", "1a", 0.826, 0.2826, 0.0838], ["B", "1a", 0.8282, 0.4405, 0.2413], ["B", "1a", 0.83, 0.6875, 0.0571], ["B", "1a", 0.8254, 0.9469, 0.7433], ["B", "1a", 0.8276, 0.7904, 0.5869], ["B", "1a", 0.8382, 0.3527, 0.8375], ["B", "1a", 0.8378, 0.8535, 0.3431], ["B", "1a", 0.9562, 0.0911, 0.3001], ["B", "1a", 0.9617, 0.5967, 0.8002], ["B", "1a", 0.97, 0.1024, 0.4666], ["B", "1a", 0.9734, 0.3514, 0.7195], ["B", "1a", 0.973, 0.5989, 0.9657], ["B", "1a", 0.9747, 0.8529, 0.2204], ["B", "1a", 0.9951, 0.2075, 0.8336], ["B", "1a", 0.9948, 0.3646, 0.9897], ["B", "1a", 0.9987, 0.7106, 0.335], ["B", "1a", 1.0012, 0.8635, 0.4925]], "relaxed_in": "r²SCAN", "starting_structure": "a guess, made by putting other elements into another crystal's structure, and relaxing or resizing it with learned potentials"}, "values": {"band_gap_eV": 0.12, "gap_type": null, "least_direct_gap_eV": null, "band_gap_with_spin_orbit_eV": 0.12}, "ground_state": {"method": "r²SCAN", "program": "dft", "energy_above_hull_meV_per_atom": 7, "band_gap_eV": 0.0, "magnetic_order": "none"}, "notes_on_the_results": {"notes": ["In so narrow a gap the coupling may have inverted the bands, which this calculation doesn't check.", "The remaining notes are on the crystal's structure and ground state.", "The ground state's bands, in r²SCAN, touch or overlap only slightly, and that functional can close a real gap."], "on_the_method": {"known_error": "In our tests on 27 semiconductors to which it gave under 1 eV, HSE06 missed the measured gap by 0.2 eV on average."}}, "run_times": {"this_property": ["HSE06 single point with band energies, 8 runs (62 atoms): from 2.1 min (36 k-points, bands at 12 k-points) to 2.9 min (36 k-points, bands at 15 k-points) on 32 vCPUs (AMD EPYC), summing to 19 min.", "HSE06 single point with band energies, 4 runs (62 atoms, 8 k-points): from 1.8 min (bands at 10 k-points) to 2.6 min (bands at 14 k-points) on 16 vCPUs (AMD EPYC), summing to 9.2 min.", "r²SCAN+SOC single point with band energies (62 atoms, 60 k-points, with a search for the band edges over many further k-points): 2.9 min on 16 vCPUs (AMD EPYC).", "HSE06+SOC single point with band energies, 3 runs (62 atoms, 24 k-points): from 39 min (bands at 3 k-points) to 1.7 h (bands at 14 k-points) on 8 vCPUs (AMD EPYC), summing to 4.0 h.", "Together these used 45 vCPU-hours."]}}